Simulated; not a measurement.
{"material": "Pm-3m TaIr₃(110) on R-3m B₆P(01-12)", "family": "metals on semiconductors and insulators", "design": {"substrate": "B6P", "film": "TaIr3", "fit": 1}, "method": "One abrupt interface between two stoichiometric slabs in vacuum, at 0 K, with the film strained to the substrate. Indices are on the axes of each space group's standard setting. Each crystal was relaxed beforehand in r²SCAN+rVV10 in VASP. The learned potential PET-MAD ranked its faces and endings, and with D3 chose the arrangement, and but for magnetic metals and some other magnets set the film's thinning and inner displacements and each slab's far face, which DFT holds as they are. r²SCAN+rVV10 in our DFT code (PAW, 480 eV, dipole correction) relaxed up to 6 Å on each side of the interface, and the same atoms of each slab alone, for up to three pairs of endings. The values are those of the pair with the highest work of separation less the cost of its two cuts, which is the potential's less what the bare slabs gain in DFT. Band edges are those of the unstrained bulk crystals in HSE06, plus any spin–orbit shift from r²SCAN in VASP, lined up by the atoms' potentials in each slab's middle, and followed to the interface along any field there.", "check_against_measurements": {"summary": "The barriers were compared with published measurements on 249 pairs, whatever face was measured and with a pair's two barriers related by its measured gap, and were 0.45 eV off for electrons and 0.53 for holes (root mean square), with the largest misses on wide gaps. Their differences between two substrates under one metal beat predicting none, though for electrons only narrowly without the gaps of over 5 eV, but those between two metals on one substrate didn't: they were 0.44 eV off against 0.38, though 70% of those measured at 0.2 eV or more had the right sign. The works were compared with those of 62 pairs, mostly from liquid drops on ceramics or glass and then raised by 28% (the median by which the solid metals' calculated surface energies exceed their liquids' measured surface tensions), and were 0.76 J/m² too high on average, most of all on nitrides, SiC and diamond, and their differences were worse than predicting none (1.04 against 0.54 J/m²). The dipole is unchecked. Where two metals' barriers were calculated to differ by 0.65 eV or more, the measured difference was typically a third of that, so a ranking of metals is the calculation's, and may not hold in real contacts. The 25 electron barriers that were calculated at 0.6 eV or less, with 1.5 eV or more for holes, were 0.5 eV too low on average. About a fifth of the library was added after this comparison: most of its magnets, ordered alloys and semimetals, every crystal of over 24 atoms, and those with Pr, Nd or a noble gas. Eleven electron barriers with those metals, seven of them Cr's, were then 0.77 eV off, or 0.43 without Cr on BN, which was 2.2 eV too low. Three more were stopped unfinished.", "properties": {"electron barrier": {"bar": "missed, with an error in a change of substrate of 0.63 eV, against a bar of 0.40 and 1.31 for predicting no change", "least_change_taken_as_resolved": "0.65 eV"}, "hole barrier": {"bar": "missed, with an error in a change of substrate of 0.80 eV, against a bar of 0.40 and 1.71 for predicting no change", "least_change_taken_as_resolved": "0.8 eV"}}, "failed": {"a barrier's change between two metals on one substrate": "an error of 0.44 eV, against a bar of 0.40 and 0.38 for predicting no change", "work of separation": "an error in a change of 1.04 J/m², against a bar of 0.45 and 0.54 for predicting no change"}}, "known_limit": "Against measurements of liquid metals on crystals with a gap, this method's works of separation did worse than predicting no change. They are those of ideal, clean faces, and can be many times the measured ones, above all on diamond, SiC and nitrides.", "warnings": ["Nothing tests how far the two crystals would react in time, or whether this interface could be grown. Other faces, endings or oxygen contents can give very different values."], "substrate": {"formula": "B6P", "space_group": "R-3m", "lattice_lengths_A": [5.972, 5.972, 11.814], "face": "(01-12)", "cells_in_the_ending": 1, "outer_planes_before_relaxing": "B₃, P at 0.7 Å, B₃ at 1.1 Å, B₃ at 1.7 Å", "on_the_relaxed_bare_face": "each element's outermost atom lies at a depth of 0.0 Å for B and 0.4 Å for P", "hse06_gap_eV": 3.2, "r2scan_rvv10_gap_without_spin_orbit_coupling_eV": 2.64, "spin_orbit_coupling_included": false, "bare_ionisation_energy_eV": 6.59, "bare_electron_affinity_eV": 3.39}, "film": {"formula": "TaIr3", "space_group": "Pm-3m", "lattice_lengths_A": [3.886, 3.886, 3.886], "face": "(110)", "cells_in_the_ending": 1, "outer_planes_before_relaxing": "Ir₂, TaIr at 1.4 Å, Ir₂ at 2.7 Å", "on_the_relaxed_bare_face": "each element's outermost atom lies at a depth of 0.0 Å for Ir and 1.2 Å for Ta", "note": "The lattice lengths are the unstrained crystal's, and the bare levels the strained film's.", "bare_work_function_eV": 4.77}, "fit": "3 cells of TaIr₃(110) on 2 of B₆P(01-12), with [1-10] along [01-1-1], in 62.5 Å² and 200 atoms; the film is strained by +2.5% and −4.8% in the plane and +0.2% along its normal", "values": {"electron_barrier_eV": 1.44, "hole_barrier_eV": 1.76, "work_of_separation_J_per_m2": 4.17, "shortest_distance_across_A": 2.01, "interface_dipole_eV": -0.06}, "standard_errors": {}, "definitions": {"electron_barrier_eV": "The substrate's conduction edge less the Fermi level.", "hole_barrier_eV": "The Fermi level less the substrate's valence edge.", "work_of_separation_J_per_m2": "The energy to part the interface into two relaxed slabs, with the film still strained.", "shortest_distance_across_A": "The shortest distance between an atom of the substrate and one of the film.", "interface_dipole_eV": "How far joining raises the film's levels against the substrate's, from where a common vacuum level puts them."}, "search": ["the learned potential PET-MAD, with D3's dispersion, relaxed 32 placings of 2 pairs of endings, and has a work of separation of 4.49 J/m² for this one", "B₆P ends, before relaxing and in one cell of its face, in B₃, P at 0.7 Å, B₃ at 1.1 Å, B₃ at 1.7 Å", "TaIr₃ ends, before relaxing and in one cell of its face, in Ir₂, TaIr at 1.4 Å, Ir₂ at 2.7 Å"], "other_endings": ["in the same DFT with TaIr₃ ending in TaIr, Ir₂ at 1.4 Å, TaIr at 2.7 Å, which ranks 0.64 J/m² behind: electron barrier 1.38 eV, hole barrier 1.82 eV, dipole −0.66 eV and work of separation 3.53 J/m², with a bare work function of 4.11 eV for TaIr₃ and Ir–B nearest across (its joined cell's furthest atom, of Ir, moved 0.48 Å)"], "bonding": "shortest distance across 2.01 Å (Ir–B, the film's atom first); contacts within 1.17 times their covalent radii and 0.7 Å of both atoms' shortest: Ir–B 22.4 per nm² at 2.01–2.40 Å, Ir–P 6.4 per nm² at 2.35–2.60 Å, Ta–B 1.6 per nm² at 2.96 Å", "structure": {"cell_A": [[5.234, 0.0, 0.0], [0.0, 11.945, 0.0], [0.0, 0.0, 46.08]], "symbols": "B B B P B B B B B B P B B B B B B P B B B B B B P B B B B B B P B B B B B B P B B B B B B P B B B B B B P B B B B B B P B B B B B B P B B B B B B P B B B B B B P B B B B B B P B B B B B B P B B B B B B P B B B B B B P B B B B B B P B B B B B B P B B B B B B P B B B B B B P B B B Ta Ir Ir Ir Ta Ir Ir Ir Ta Ir Ir Ir Ta Ir Ir Ir Ta Ir Ir Ir Ta Ir Ir Ir Ta Ir Ir Ir Ta Ir Ir Ir Ta Ir Ir Ir Ta Ir Ir Ir Ta Ir Ir Ir Ta Ir Ir Ir Ta Ir Ir Ir Ta Ir Ir Ir Ta Ir Ir Ir", "substrate_atoms": 140, "positions_from_the_learned_potential_A": [[3.92, 2.99, 7.11], [0.07, 2.18, 7.23], [0.07, 3.8, 7.23], [2.77, 0.0, 7.48], [3.85, 1.52, 7.99], [3.85, 4.46, 7.99], [1.21, 2.99, 8.31], [2.89, 2.99, 8.48], [0.22, 4.43, 8.8], [0.23, 1.54, 8.8], [1.27, 0.0, 9.12], [3.98, 3.92, 9.69], [3.98, 2.05, 9.69], [0.23, 2.99, 9.82], [2.07, 0.0, 10.85], [3.54, 5.03, 10.95], [3.55, 0.94, 10.95], [1.08, 2.98, 11.53], [2.08, 4.58, 11.89], [2.08, 1.39, 11.89], [4.62, 0.0, 12.17], [1.11, 0.0, 12.37], [3.65, 1.39, 12.65], [3.65, 4.58, 12.65], [4.64, 2.99, 13.01], [2.18, 0.94, 13.59], [2.18, 5.03, 13.59], [3.67, 0.0, 13.7], [0.23, 2.99, 14.73], [1.72, 2.05, 14.84], [1.72, 3.92, 14.84], [4.5, 0.0, 15.42], [0.25, 1.59, 15.78], [0.25, 4.38, 15.78], [2.79, 2.99, 16.06], [4.51, 2.99, 16.26], [1.82, 4.38, 16.55], [1.82, 1.59, 16.55], [2.81, 0.0, 16.9], [0.35, 3.92, 17.48], [0.35, 2.05, 17.48], [1.84, 2.99, 17.59], [3.64, 0.0, 18.62], [5.13, 5.03, 18.73], [5.13, 0.94, 18.73], [2.67, 2.99, 19.31], [3.66, 4.58, 19.67], [3.66, 1.39, 19.67], [0.97, 0.0, 19.95], [2.69, 0.0, 20.15], [5.23, 1.39, 20.44], [5.23, 4.58, 20.44], [0.98, 2.98, 20.78], [3.76, 0.95, 21.39], [3.76, 5.02, 21.39], [0.01, 11.94, 21.47], [1.77, 2.98, 22.51], [3.27, 2.05, 22.66], [3.27, 3.92, 22.66], [0.87, 11.94, 23.16], [1.79, 1.59, 23.54], [1.79, 4.38, 23.54], [4.27, 2.98, 23.93], [0.75, 2.98, 24.01], [3.34, 4.42, 24.38], [3.34, 1.55, 24.38], [4.52, 5.92, 24.76], [1.69, 3.91, 25.25], [1.69, 2.05, 25.25], [3.27, 2.98, 25.5], [3.92, 8.96, 7.11], [0.07, 8.15, 7.23], [0.07, 9.77, 7.23], [2.77, 5.97, 7.48], [3.85, 7.49, 7.99], [3.85, 10.43, 7.99], [1.21, 8.96, 8.31], [2.89, 8.96, 8.48], [0.22, 10.4, 8.8], [0.23, 7.52, 8.8], [1.27, 5.97, 9.12], [3.98, 9.89, 9.69], [3.98, 8.02, 9.69], [0.23, 8.96, 9.82], [2.07, 5.97, 10.85], [3.54, 11.0, 10.95], [3.55, 6.92, 10.95], [1.08, 8.96, 11.53], [2.08, 10.55, 11.89], [2.08, 7.37, 11.89], [4.62, 5.97, 12.17], [1.11, 5.97, 12.37], [3.65, 7.37, 12.65], [3.65, 10.55, 12.65], [4.64, 8.96, 13.01], [2.18, 6.91, 13.59], [2.18, 11.01, 13.59], [3.67, 5.97, 13.7], [0.23, 8.96, 14.73], [1.72, 8.02, 14.84], [1.72, 9.9, 14.84], [4.5, 5.97, 15.42], [0.25, 7.56, 15.78], [0.25, 10.35, 15.78], [2.79, 8.96, 16.06], [4.51, 8.96, 16.26], [1.82, 10.35, 16.55], [1.82, 7.56, 16.55], [2.81, 5.97, 16.9], [0.35, 9.9, 17.48], [0.35, 8.02, 17.48], [1.84, 8.96, 17.59], [3.64, 5.97, 18.62], [5.13, 11.01, 18.73], [5.13, 6.91, 18.73], [2.67, 8.96, 19.31], [3.66, 10.55, 19.67], [3.66, 7.37, 19.67], [0.97, 5.97, 19.95], [2.69, 5.97, 20.15], [5.23, 7.37, 20.44], [5.23, 10.55, 20.44], [0.99, 8.96, 20.79], [3.76, 6.9, 21.35], [3.76, 11.01, 21.35], [0.01, 5.97, 21.47], [1.89, 8.96, 22.49], [3.36, 8.0, 22.59], [3.36, 9.91, 22.59], [0.86, 5.96, 23.16], [1.91, 7.51, 23.56], [1.91, 10.4, 23.56], [4.47, 8.96, 23.72], [0.96, 8.96, 24.03], [3.53, 10.4, 24.27], [3.53, 7.51, 24.28], [4.53, 0.04, 24.77], [2.06, 9.84, 25.19], [2.06, 8.07, 25.19], [3.72, 8.96, 25.2], [1.69, 6.97, 38.96], [4.31, 6.97, 38.97], [2.99, 8.96, 37.79], [0.39, 8.96, 37.79], [4.31, 6.97, 36.34], [1.69, 6.97, 36.36], [0.38, 8.96, 34.96], [3.0, 8.96, 34.96], [1.69, 6.97, 33.59], [4.3, 6.97, 33.59], [3.0, 8.96, 32.21], [0.38, 8.96, 32.21], [4.31, 6.97, 30.81], [1.69, 6.96, 30.82], [0.39, 8.95, 29.42], [3.01, 8.96, 29.58], [1.62, 6.89, 27.96], [4.26, 6.96, 28.13], [2.89, 8.96, 27.02], [0.33, 8.96, 26.65], [1.69, 10.95, 38.96], [4.31, 10.95, 38.97], [2.99, 0.99, 37.79], [0.39, 0.99, 37.79], [4.31, 10.95, 36.34], [1.69, 10.95, 36.36], [0.38, 0.99, 34.96], [3.0, 0.99, 34.96], [1.69, 10.95, 33.59], [4.3, 10.95, 33.59], [3.0, 0.99, 32.21], [0.38, 0.99, 32.21], [4.31, 10.95, 30.81], [1.69, 10.96, 30.82], [0.38, 1.0, 29.47], [3.0, 1.01, 29.44], [1.62, 11.02, 27.97], [4.26, 10.96, 28.13], [3.05, 1.1, 26.71], [0.39, 0.91, 26.66], [1.69, 2.98, 38.96], [4.31, 2.99, 38.97], [2.99, 4.97, 37.79], [0.39, 4.98, 37.79], [4.31, 2.98, 36.34], [1.69, 2.99, 36.36], [0.38, 4.98, 34.96], [3.0, 4.97, 34.96], [1.69, 2.99, 33.59], [4.3, 2.99, 33.59], [3.0, 4.98, 32.21], [0.38, 4.98, 32.21], [4.31, 2.99, 30.8], [1.69, 2.99, 30.82], [0.38, 4.96, 29.47], [3.0, 4.97, 29.44], [1.69, 2.98, 28.03], [4.37, 2.99, 28.07], [3.04, 4.86, 26.71], [0.39, 5.05, 26.66]], "relaxed_positions_A": [[3.92, 2.99, 7.11], [0.07, 2.18, 7.23], [0.07, 3.8, 7.23], [2.77, 0.0, 7.48], [3.85, 1.52, 7.99], [3.85, 4.46, 7.99], [1.21, 2.99, 8.31], [2.89, 2.99, 8.48], [0.22, 4.43, 8.8], [0.23, 1.54, 8.8], [1.27, 0.0, 9.12], [3.98, 3.92, 9.69], [3.98, 2.05, 9.69], [0.23, 2.99, 9.82], [2.07, 0.0, 10.85], [3.54, 5.03, 10.95], [3.55, 0.94, 10.95], [1.08, 2.98, 11.53], [2.08, 4.58, 11.89], [2.08, 1.39, 11.89], [4.62, 0.0, 12.17], [1.11, 0.0, 12.37], [3.65, 1.39, 12.65], [3.65, 4.58, 12.65], [4.64, 2.99, 13.01], [2.18, 0.94, 13.59], [2.18, 5.03, 13.59], [3.67, 0.0, 13.7], [0.23, 2.99, 14.73], [1.72, 2.05, 14.84], [1.72, 3.92, 14.84], [4.5, 0.0, 15.42], [0.25, 1.59, 15.78], [0.25, 4.38, 15.78], [2.79, 2.99, 16.06], [4.51, 2.99, 16.26], [1.82, 4.38, 16.55], [1.82, 1.59, 16.55], [2.81, 0.0, 16.9], [0.35, 3.92, 17.48], [0.35, 2.05, 17.48], [1.84, 2.99, 17.59], [3.64, 0.0, 18.62], [5.13, 5.03, 18.73], [5.13, 0.94, 18.73], [2.67, 2.99, 19.31], [3.66, 4.58, 19.67], [3.66, 1.39, 19.67], [0.97, 0.0, 19.95], [2.69, 0.0, 20.15], [5.23, 1.39, 20.44], [5.23, 4.58, 20.44], [0.98, 2.99, 20.78], [3.76, 0.94, 21.39], [3.76, 5.03, 21.39], [0.03, 11.94, 21.48], [1.78, 2.99, 22.5], [3.27, 2.05, 22.65], [3.27, 3.92, 22.65], [0.86, 11.94, 23.19], [1.79, 1.59, 23.53], [1.79, 4.39, 23.53], [4.28, 2.99, 23.9], [0.76, 2.99, 23.98], [3.34, 4.42, 24.38], [3.34, 1.56, 24.38], [4.51, 5.9, 24.78], [1.71, 3.91, 25.25], [1.71, 2.06, 25.25], [3.27, 2.99, 25.5], [3.92, 8.96, 7.11], [0.07, 8.15, 7.23], [0.07, 9.77, 7.23], [2.77, 5.97, 7.48], [3.85, 7.49, 7.99], [3.85, 10.43, 7.99], [1.21, 8.96, 8.31], [2.89, 8.96, 8.48], [0.22, 10.4, 8.8], [0.23, 7.52, 8.8], [1.27, 5.97, 9.12], [3.98, 9.89, 9.69], [3.98, 8.02, 9.69], [0.23, 8.96, 9.82], [2.07, 5.97, 10.85], [3.54, 11.0, 10.95], [3.55, 6.92, 10.95], [1.08, 8.96, 11.53], [2.08, 10.55, 11.89], [2.08, 7.37, 11.89], [4.62, 5.97, 12.17], [1.11, 5.97, 12.37], [3.65, 7.37, 12.65], [3.65, 10.55, 12.65], [4.64, 8.96, 13.01], [2.18, 6.91, 13.59], [2.18, 11.01, 13.59], [3.67, 5.97, 13.7], [0.23, 8.96, 14.73], [1.72, 8.02, 14.84], [1.72, 9.9, 14.84], [4.5, 5.97, 15.42], [0.25, 7.56, 15.78], [0.25, 10.35, 15.78], [2.79, 8.96, 16.06], [4.51, 8.96, 16.26], [1.82, 10.35, 16.55], [1.82, 7.56, 16.55], [2.81, 5.97, 16.9], [0.35, 9.9, 17.48], [0.35, 8.02, 17.48], [1.84, 8.96, 17.59], [3.64, 5.97, 18.62], [5.13, 11.01, 18.73], [5.13, 6.91, 18.73], [2.67, 8.96, 19.31], [3.66, 10.55, 19.67], [3.66, 7.37, 19.67], [0.97, 5.97, 19.95], [2.69, 5.97, 20.15], [5.23, 7.37, 20.44], [5.23, 10.55, 20.44], [1.0, 8.96, 20.8], [3.76, 6.9, 21.37], [3.76, 11.02, 21.37], [0.03, 5.98, 21.48], [1.87, 8.96, 22.51], [3.32, 8.0, 22.63], [3.32, 9.92, 22.63], [0.86, 5.98, 23.19], [1.9, 7.54, 23.64], [1.9, 10.38, 23.64], [4.43, 8.96, 23.63], [0.91, 8.96, 23.98], [3.51, 10.36, 24.43], [3.51, 7.56, 24.43], [4.51, 0.07, 24.78], [1.82, 9.87, 25.28], [1.82, 8.05, 25.28], [4.37, 8.96, 25.23], [1.78, 6.97, 38.93], [4.4, 6.97, 38.93], [3.08, 8.96, 37.76], [0.48, 8.96, 37.76], [4.4, 6.97, 36.31], [1.78, 6.97, 36.33], [0.47, 8.96, 34.93], [3.08, 8.96, 34.93], [1.78, 6.97, 33.55], [4.39, 6.97, 33.55], [3.09, 8.96, 32.18], [0.47, 8.96, 32.18], [4.39, 6.97, 30.78], [1.77, 6.96, 30.8], [0.46, 8.96, 29.46], [3.07, 8.96, 29.48], [1.74, 6.93, 27.96], [4.36, 6.96, 28.14], [3.09, 8.96, 26.78], [0.49, 8.96, 26.77], [1.78, 10.95, 38.93], [4.4, 10.95, 38.93], [3.08, 0.99, 37.76], [0.48, 0.99, 37.76], [4.4, 10.95, 36.31], [1.78, 10.95, 36.33], [0.47, 0.99, 34.93], [3.08, 0.99, 34.93], [1.78, 10.95, 33.55], [4.39, 10.95, 33.55], [3.09, 1.0, 32.18], [0.47, 0.99, 32.18], [4.39, 10.94, 30.78], [1.77, 10.96, 30.8], [0.47, 1.0, 29.44], [3.09, 1.03, 29.43], [1.74, 10.99, 27.96], [4.36, 10.95, 28.14], [3.1, 1.08, 26.72], [0.47, 0.88, 26.64], [1.78, 2.98, 38.93], [4.4, 2.99, 38.93], [3.08, 4.98, 37.76], [0.48, 4.98, 37.76], [4.4, 2.99, 36.31], [1.78, 2.99, 36.33], [0.47, 4.98, 34.93], [3.08, 4.98, 34.93], [1.78, 2.99, 33.55], [4.39, 2.99, 33.55], [3.09, 4.98, 32.18], [0.47, 4.98, 32.18], [4.4, 2.99, 30.76], [1.77, 2.99, 30.8], [0.47, 4.98, 29.44], [3.09, 4.95, 29.43], [1.78, 2.99, 28.07], [4.45, 2.99, 28.04], [3.1, 4.89, 26.72], [0.47, 5.1, 26.64]], "largest_force_eV_per_A": 0.138}, "run_times": ["structure search with the learned potential PET-MAD and D3 (200 atoms): 622 s on 16 vCPUs (AMD EPYC).", "r²SCAN+rVV10 potentials and edges of a bulk crystal in our DFT code (14 atoms): 3 s on 16 vCPUs (AMD EPYC).", "HSE06 band edges of a bulk crystal in our DFT code (14 atoms): 8 s on 16 vCPUs (AMD EPYC).", "r²SCAN+rVV10 relaxation of a slab in our DFT code, 5 runs (60 to 200 atoms): 89 to 1,924 s each on 16 vCPUs (Intel Xeon).", "r²SCAN+rVV10 single point of a slab in our DFT code, 2 runs (200 atoms): 256 to 553 s each on 60 vCPUs (Intel Xeon).", "r²SCAN+rVV10 single point of a slab in our DFT code, 3 runs (60 to 140 atoms): 75 to 104 s each on 16 vCPUs (Intel Xeon)."]}